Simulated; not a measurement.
{"film": "amorphous In–Ga–Zn oxide (In:Ga:Zn = 4:1:1)", "defect": "one H in an oxygen vacancy", "series": "Single H atoms in oxygen vacancies in amorphous In–Ga–Zn oxide (In:Ga:Zn = 4:1:1), from site to site", "method": "Plane-wave PAW DFT in our DFT code, at the one k-point (¼, ¼, ¼) and at the film's own fixed lattice. r²SCAN found the structures, with the middle of a smooth cutoff at 330 eV in the searches and then at 540 eV. HSE06, DD-PBE0 and HISS are single points at those structures, at 510 eV. DD-PBE0 has 1/ε∞ = 0.257 of exact exchange, by the film's calculated ε∞, and HISS is a double range-separated hybrid. An even number of electrons was relaxed without spin, and then tested for a lower magnetic state in r²SCAN, but in the hybrids only at saddles with a narrow gap. \"HSE06, relaxed\" is no single point, but has each structure converged again in HSE06. At each charge DFT relaxed starting structures about the site, and for a full shell that stayed there a learned potential proposed more. The lowest form at the site was taken, which needn't be the lowest in the cell. Where hops were searched, it then settled, step by step, into any lower minimum that it reaches with its electrons kept, either over less than 0.2 eV or, if that minimum is no hop away, by a way no higher than its lowest hop. Values are for the settled form unless they say otherwise. Only forms with the H on metal were searched, and a hydroxyl beside trapped electrons may lie lower. Further electrons count as the defect's if a metal within 4.2 Å of the H has a good share of them, so their trap may be a new bond beside it. Some starts at −1 moved metals or an O by 1 to 3 Å to make room for one, and how fast such a form arises is unknown. The learned potential followed up only the first round of those starts, and only where that gave a new or lower form. A hop moves an O or H by over 1.5 Å to another site, or changes what an H is bonded to. It keeps any trapped electrons at every minimum and saddle on its way, and in r²SCAN has a barrier back of at least 0.15 eV. Its barrier is r²SCAN's highest saddle over the start, with no zero-point energy or correction for images. Where it has several, those within 0.1 eV of that one were tested too, and some lower ones, as where its prefactor is large. Its rate adds the waiting time over any of them that lengthens the wait by a quarter or more in some method. An untested one may still be the slowest. A rate is along that one way, and counts no time in any minimum but the start. A hop's end may fall further. A single hop may be undone, so these aren't the activation energies of diffusion. Climbing-image nudged elastic bands (NEBs) ran towards the likeliest neighbouring minima. A saddle was sought at each hump, and any that converged was relaxed down both sides, until saddles, or NEBs with no hump, joined the two ends, or a few rounds had run. The lowest hops found are given, with each sort of end in turn. Rates are from harmonic transition-state theory with quantum modes and no thermal expansion, times Skodje and Truhlar's tunnelling factor for a parabolic barrier. A prefactor is one saddle's rate divided by exp(−barrier/kT), so it includes the zero-point energy, which the barrier leaves out. Every method's rate has r²SCAN's prefactor, in which any other mode within 15 cm⁻¹ of zero counts as 15. The modes are the whole cell's, at the lower cutoff. Structures and charges are r²SCAN's. In, Ga and Zn count as bonded to O within 2.65, 2.35 and 2.5 Å, and to H within 2.45, 2.2 and 2.25. A bond to O is broken or made if it passes that by 0.15 Å on both sides. Coordinates are in Å from the O, the vacant site, the H or the middle of two H.", "film's_making": "The film is modelled by 7 cubic, periodic and stoichiometric cells of 174 atoms, with no surface and no hydrogen of their own. A learned potential cooled each from a melt, at 10 K/ps from 1,900 to 700 K, at no pressure. 1 more of this film's cells was dropped for beginning to crystallise. r²SCAN relaxed the cells to zero pressure, though a cube keeps a shear stress of about 1 GPa, and aged them: it put a vacancy (neutral, and +2) or a proton at each O, or a hydride beside each metal atom, relaxed, undid that and relaxed again, and kept any form that was over 0.04 eV lower with no O–O or metal–metal bond. A wider search can still find lower ones. A sputtered or ALD film isn't made so, and its structure may differ.", "known_errors": "At 34 sites r²SCAN's search was repeated with twice the effort and another seed. Of their 50 lowest barriers, 37 stayed within 0.05 eV. The rest moved by a median of 24%, and three several-fold, mostly as the defect began in another form. At the full cutoff and with opposite finite differences, 12 hops' r²SCAN prefactors moved by 0.08 of a decade (root mean square; 20%), but the harmonic approximation itself wasn't tested. Converged again in cells eight times as large, in r²SCAN at the lower cutoff, 61 barriers moved by 0.10 eV (root mean square; 12% of their mean), and most where the defect rearranges the film widely. Nine more had saddles whose filled level lay over r²SCAN's conduction edge or within 0.3 eV of it, and at least four of those ionised. Even with their electrons kept at the defect, the nine fell by 25% on average (17% in HSE06 at those structures), and two by over 75%. At the same structures, 31 r²SCAN barriers differed in VASP by 0.05 eV (root mean square; 6%). Against the RPA at the same structures, 36 barriers of defects with H were on average 12% lower in r²SCAN, and 7 to 8% in HSE06 and DD-PBE0, while HISS's scattered by 12%. For 24 of bare vacancies, the root mean square difference was 5% in HSE06 and DD-PBE0, 10% in r²SCAN and 14% in HISS.", "lab_check": "We found no measured barrier or rate that is known to be this defect's, so these values are unchecked. Models of films' anneals and transistors' drift that were built on like calculations have missed their tests against measurements.", "cell": {"atoms": "In48 Ga12 Zn12 O102", "side_Å": 13.23, "film's_density_g/cm³": 6.37}, "site": "cell 2, site 167 (In2Ga), an O that was chosen at random, apart from its cell's others", "charges": [{"charge": "+1", "start": {"vacant_O_site_in_the_perfect_film": {"its_metals_(and_how_many_O_each_has)": "Ga at 1.89 Å (5 O), In at 2.07 Å (5 O), In at 2.12 Å (6 O)", "Bader_charge_e": -1.28, "electron's_potential_energy_over_the_mean_at_O_eV": -0.02}, "hydrogen_is": "H on metal", "hydrogen": [{"nearest_O_Å": 2.687, "its_metals": "In at 1.86 Å (4 O), In at 1.90 Å (5 O)", "Bader_charge_e": -0.43}]}, "search": "61 relaxations at neighbouring places, 42 NEBs and 42 saddles", "ionising": "It can give electrons to the conduction band, as it becomes a hydroxyl. In r²SCAN the lowest such way found has its top 1.42 eV over the start. That is only an upper bound, and has no rate, since the band lies well over its true edge at this k-point.", "hops": [{"hop": "from H on metal to a hydroxyl", "saddles_on_the_way": 2, "H_moves_Å": [2.71], "film's_change": {"furthest_move": "O by 1.08 Å", "move_over_0.5_Å": "3 O, 2 In and 1 Ga", "bonds_broken": "1 In–O, 1 Ga–O and 1 Zn–O", "bonds_made": "2 In–O and 1 Zn–O"}, "saddle": {"its_unstable_mode_moves_most": "H", "hydrogen": [{"nearest_O_Å": 1.485, "its_metals": "In at 1.97 Å (5 O), In at 2.11 Å (5 O)", "Bader_charge_e": -0.07}], "atoms_within_3.5_Å_of_the_moving_H_xyz": "H 0.00 0.00 0.00; O 1.34 0.26 -0.59; In 0.37 1.71 0.91; In -1.80 -0.72 0.82; O -1.00 -2.25 -0.67; O -0.13 -1.96 2.02; O -0.71 2.67 -0.75; In 0.91 -2.75 0.16; Ga 1.46 0.82 -2.38; O 1.91 0.94 2.39; O -3.29 0.28 -0.63; In -2.25 1.76 -1.83; O 2.61 -1.92 1.08; O 0.29 -0.11 -3.46", "imaginary_wavenumber_cm⁻¹": 1309}, "end": {"hydrogen_is": "a hydroxyl", "hydrogen": [{"nearest_O_Å": 0.967, "next_O_Å": 2.24, "between_those_O_Å": 2.86, "nearest_O's_metals": "Ga at 1.91 Å (4 O), In at 2.42 Å (5 O)", "Bader_charge_e": 0.55}], "trapped_electrons": {"of_the_highest_filled_level": "In with 5 O has 18% (and gains 0.56 e), In with 5 O has 17% (and gains 0.49 e)", "closest_of_those_metals": "In–In at 2.93 Å, against 3.81 in the perfect film"}}, "end_over_the_start_eV": {"r²SCAN": -0.25, "HSE06": -0.36, "DD-PBE0": -0.34, "HISS": -0.19, "HSE06, relaxed": -0.37}, "barrier_eV": {"r²SCAN": 1.26, "HSE06": 1.31, "DD-PBE0": 1.34, "HISS": 1.61, "HSE06, relaxed": 1.32}, "barrier's_range_across_methods": {"eV": 0.35, "percent_of_their_mean": 25}, "repeats": [{"method": "Exact exchange with RPA correlation in our DFT code, on r²SCAN's orbitals, with a screening cutoff of 200 eV and at the same k-point and structures. The program warns of so coarse a mesh, but in one InGaZnO₄ cell a 2×2×2 one moved a level and two barriers by under 0.01 eV (about 1% of a barrier).", "barrier_eV": 1.44}], "zero-point_change_eV": -0.08, "rates": {"100 °C": {"prefactor_THz": 690.0, "log10_of_the_rate_per_second": {"r²SCAN": -2.2, "HSE06": -2.9, "DD-PBE0": -3.2, "HISS": -6.9, "HSE06, relaxed": -2.9}, "range_in_decades": 4.7, "H's_rate_over_D's": 3.9}, "250 °C": {"prefactor_THz": 210.0, "log10_of_the_rate_per_second": {"r²SCAN": 2.2, "HSE06": 1.7, "DD-PBE0": 1.4, "HISS": -1.2, "HSE06, relaxed": 1.6}, "range_in_decades": 3.4, "H's_rate_over_D's": 2.1}, "400 °C": {"prefactor_THz": 140.0, "log10_of_the_rate_per_second": {"r²SCAN": 4.7, "HSE06": 4.3, "DD-PBE0": 4.1, "HISS": 2.1, "HSE06, relaxed": 4.3}, "range_in_decades": 2.6, "H's_rate_over_D's": 1.8}}}, {"hop": "from H on metal to a hydroxyl", "saddles_on_the_way": 2, "H_moves_Å": [2.58], "film's_change": {"furthest_move": "In by 1.03 Å", "move_over_0.5_Å": "2 In, 5 O and 1 Ga", "bonds_broken": "5 In–O and 1 Ga–O", "bonds_made": "5 In–O and 1 Ga–O"}, "saddle": {"its_unstable_mode_moves_most": "H", "hydrogen": [{"nearest_O_Å": 1.414, "next_O_Å": 2.81, "between_those_O_Å": 2.84, "nearest_O's_metals": "In at 2.16 Å (5 O), In at 2.19 Å (5 O), In at 2.20 Å (5 O)", "its_metals": "In at 2.16 Å (5 O), In at 2.24 Å (4 O)", "Bader_charge_e": -0.05}], "atoms_within_3.5_Å_of_the_moving_H_xyz": "H 0.00 0.00 0.00; O 0.38 -1.29 0.42; In -2.00 -0.35 -0.71; In 0.75 1.95 -0.81; In 2.25 -0.54 1.29; O -0.76 -1.63 -2.15; In 1.22 -2.14 -1.43; O 2.40 1.50 0.80; O -2.44 -1.26 1.34; O 1.96 0.95 -2.25; O 1.07 0.03 2.96; In -0.81 -2.51 1.74; O -2.88 1.32 0.47; Ga -1.67 2.36 1.43; O 3.02 -1.36 -0.55", "imaginary_wavenumber_cm⁻¹": 1374}, "end": {"hydrogen_is": "a hydroxyl", "hydrogen": [{"nearest_O_Å": 0.996, "next_O_Å": 1.77, "between_those_O_Å": 2.73, "nearest_O's_metals": "In at 2.13 Å (5 O), In at 2.21 Å (5 O), In at 2.58 Å (6 O)", "Bader_charge_e": 0.62}], "trapped_electrons": {"of_the_highest_filled_level": "In with 4 O has 22% (and gains 0.67 e), In with 6 O has 10% (and gains 0.26 e), Ga with 4 O has 5% (and gains 0.16 e)", "closest_of_those_metals": "In–Ga at 3.17 Å, against 3.26 in the perfect film"}}, "end_over_the_start_eV": {"r²SCAN": 0.54, "HSE06": 0.58, "DD-PBE0": 0.61, "HISS": 0.96}, "barrier_eV": {"r²SCAN": 1.52, "HSE06": 1.55, "DD-PBE0": 1.57, "HISS": 1.82, "HSE06, relaxed": 1.53}, "barrier's_range_across_methods": {"eV": 0.3, "percent_of_their_mean": 19}, "zero-point_change_eV": -0.09, "rates": {"100 °C": {"prefactor_THz": 8300.0, "log10_of_the_rate_per_second": {"r²SCAN": -4.7, "HSE06": -5.0, "DD-PBE0": -5.3, "HISS": -8.7, "HSE06, relaxed": -4.8}, "range_in_decades": 4.0, "H's_rate_over_D's": 5.0}, "250 °C": {"prefactor_THz": 2100.0, "log10_of_the_rate_per_second": {"r²SCAN": 0.6, "HSE06": 0.4, "DD-PBE0": 0.2, "HISS": -2.2, "HSE06, relaxed": 0.5}, "range_in_decades": 2.9, "H's_rate_over_D's": 2.3}, "400 °C": {"prefactor_THz": 1300.0, "log10_of_the_rate_per_second": {"r²SCAN": 3.7, "HSE06": 3.5, "DD-PBE0": 3.4, "HISS": 1.5, "HSE06, relaxed": 3.6}, "range_in_decades": 2.2, "H's_rate_over_D's": 1.9}}, "notes": ["At the end, relaxing in HSE06 led to another structure, with a move of 1.2 Å, so that has no value.", "Its prefactor is unusually large, as the modes are much softer at the saddle. The harmonic rate may be too high, or another of its saddles may limit it."]}, {"hop": "H moves among the metals", "saddles_on_the_way": 2, "H_moves_Å": [3.09], "film's_change": {"furthest_move": "O by 2.38 Å", "move_over_0.5_Å": "6 O, 1 Ga and 1 In", "bonds_broken": "6 In–O and 1 Ga–O", "bonds_made": "4 In–O, 1 Ga–O and 1 Zn–O"}, "saddle": {"its_unstable_mode_moves_most": "O", "hydrogen": [{"nearest_O_Å": 2.323, "its_metals": "Ga at 1.80 Å (4 O), In at 1.82 Å (4 O)", "Bader_charge_e": -0.41}], "moving_O's_metals": "Ga at 1.88 Å (4 O), In at 2.11 Å (6 O), In at 2.44 Å (5 O)", "atoms_within_3.5_Å_of_the_moving_O_xyz": "O 0.00 0.00 0.00; Ga 0.24 0.91 1.63; In 0.02 -2.01 -0.63; In -2.08 0.95 -0.86; H -0.21 -0.65 2.40; O -0.88 -0.98 -2.40; O 0.36 2.61 0.86; In 2.98 0.69 -0.82; O 1.68 1.48 -2.26; O -0.97 2.27 -2.03; O -2.97 -0.93 -0.80; O -0.54 -2.89 1.35; In -1.82 -1.49 2.46; In 0.11 0.69 -3.34; O -2.71 1.93 0.82; O 2.04 1.27 2.48", "imaginary_wavenumber_cm⁻¹": 95}, "end": {"hydrogen_is": "H on metal", "hydrogen": [{"nearest_O_Å": 2.569, "its_metals": "In at 1.96 Å (5 O), Ga at 2.04 Å (4 O), In at 2.40 Å (4 O)", "Bader_charge_e": -0.51}]}, "end_over_the_start_eV": {"r²SCAN": 0.24, "HSE06": 0.14, "DD-PBE0": 0.15, "HISS": 0.14, "HSE06, relaxed": 0.14}, "barrier_eV": {"r²SCAN": 2.59, "HSE06": 2.62, "DD-PBE0": 2.64, "HISS": 2.82, "HSE06, relaxed": 2.6}, "barrier's_range_across_methods": {"eV": 0.23, "percent_of_their_mean": 9}, "zero-point_change_eV": 0.0, "rates": {"100 °C": {"prefactor_THz": 30.0, "log10_of_the_rate_per_second": {"r²SCAN": -21.5, "HSE06": -21.9, "DD-PBE0": -22.1, "HISS": -24.6, "HSE06, relaxed": -21.7}, "range_in_decades": 3.1, "H's_rate_over_D's": 0.9}, "250 °C": {"prefactor_THz": 35.0, "log10_of_the_rate_per_second": {"r²SCAN": -11.4, "HSE06": -11.7, "DD-PBE0": -11.9, "HISS": -13.6, "HSE06, relaxed": -11.5}, "range_in_decades": 2.2, "H's_rate_over_D's": 0.9}, "400 °C": {"prefactor_THz": 38.0, "log10_of_the_rate_per_second": {"r²SCAN": -5.8, "HSE06": -6.0, "DD-PBE0": -6.2, "HISS": -7.5, "HSE06, relaxed": -5.9}, "range_in_decades": 1.7, "H's_rate_over_D's": 1.0}}}]}], "note_on_the_runs": "A run of rough relaxations has up to four, with the time of all and the steps of the longest.", "run_times": ["rough r²SCAN relaxations of a search, in our DFT code, 20 runs (174 atoms): 317 to 625 s each on 8 vCPUs (AMD EPYC).", "rough r²SCAN bands, with their saddles and descents, in our DFT code, 42 runs (174 atoms): 144 to 2,150 s each on 8 vCPUs (AMD EPYC).", "r²SCAN saddle search and single point, in our DFT code, 4 runs (174 atoms): 336 to 509 s each on 8 vCPUs (AMD EPYC).", "single points in HSE06, DD-PBE0, HISS, with the search for lower states, in our DFT code, 6 runs (174 atoms): 42 to 67 s each on one H200.", "HSE06 saddle search and single point, in our DFT code, 3 runs (174 atoms): 31 to 37 s each on one H200.", "r²SCAN relaxation and single point, in our DFT code, 3 runs (174 atoms): 189 to 305 s each on 8 vCPUs (AMD EPYC).", "HSE06 relaxation and single point, in our DFT code, 3 runs (174 atoms): 31 to 35 s each on one H200.", "the whole cell's rough r²SCAN force constants, by finite differences, in our DFT code, 4 runs (174 atoms): 213 to 240 s each on one H200.", "single point with r²SCAN, then the RPA, in our DFT code, 2 runs (174 atoms): 108 to 109 s each on one H200."]}